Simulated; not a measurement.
{"reaction": "Ru(EtCp)(dmpd) + H → Ru(CH3C(CH2)CHC(CH2)CH2)(EtCp) + H2", "what": "Abstraction in the gas: H takes H from C.", "abbreviations": {"dmpd": "2,4-dimethylpentadienyl, C7H11", "EtCp": "ethylcyclopentadienyl, C7H9"}, "about": "One reaction of two uncharged molecules in the gas. The first is a precursor for atomic layer or chemical vapour deposition, a fragment of one or the product of its earlier exchanges, and the other a co-reactant, etchant, by-product or radical that it may meet. Such reactions run where doses overlap, and are only analogues of those on a surface. The reaction was listed by rule, so the same pair may react faster in another way, and its molecules may never have been made. Each is taken as a monomer, though some, such as BH3 and many of Al's, dimerise. Formulas show which atoms are joined, and no multiple bonds.", "method": {"program": "PySCF 2.15.1, in Gaussian basis sets with density fitting. Elements beyond Kr have scalar-relativistic core potentials, and lighter ones no relativity.", "search": "The learned potential OrbMol-v2 searched each molecule's shapes, conformers and spins. It sought the path from random guesses with the bonds half made, and by drawing the free molecules together, and followed each saddle down on both sides. Isomers of one complex are taken to interconvert freely.", "structures": "The lowest few forms of each molecule and the lowest path's saddles were relaxed in ωB97X-D3(BJ), in def2-TZVP with def2-SVP on C and H. So were that path's intermediates, and the reactants' complex and the deepest one where the potential binds them by over 34 kJ/mol, in one whole spin. That functional also gave the harmonic vibrations (by finite differences), the dipoles, the Mayer bond orders and the Hirshfeld charges, whose free atoms are spherical, spin-restricted Hartree–Fock ones.", "energies": "Single points on those structures in def2-TZVPD, with no counterpoise correction. ωB97M-V is the main method, and each molecule has the spin that is lowest in it. Open shells are unrestricted, and so is a singlet saddle, pair's complex or molecule with a partly filled d shell, where ωB97X-D3(BJ) finds that lower. Those states were tested for stability only in that functional, from which the others start. The d⁰ molecules of Cr, Ru and Os were tested too, unless a doubt says otherwise, but are taken as open shells only where all four functionals prefer that by 8 kJ/mol or more, since exact exchange favours it. Other singlet molecules are restricted and untested. r²SCAN has no exact exchange, and usually puts barriers too low. Spin–orbit coupling is left out, but for the levels of free O, OH and halogen atoms, which are from separate first-order PBE0 runs in our DFT code.", "thermal_terms": "Ideal gases at 1 bar, of rigid rotors with unscaled harmonic vibrations, each in one conformer. The entropy of modes under about 100 cm⁻¹ is damped by Grimme's formula. All the methods share these terms.", "rates": "Transition-state theory from the free reactants over each saddle, with Eckart's tunnelling. That is in series with their meeting, as hard spheres 5 Å across, and with the products' parting, by detailed balance with such a meeting (or for a single product, with its falling apart at kT/h). They're forward rates, in the limit of high pressure, with any complex in a steady state. An error of 10 kJ/mol changes one eightfold at 300 °C. The shared entropies' error can be tenfold too, and isn't in the spread."}, "known_errors": ["Against measurements on small molecules, ωB97M-V missed three of our five marks. Its reaction enthalpies are off by 7 kJ/mol on average (8%) in 27 cases with no transition metal, which passed, and by 20 (24%) in 14 with one, which missed. Its 16 rates of abstraction are off threefold on average, which passed. Its 12 other rates are off twentyfold, and their changes between like cases by 106%, which missed. The worst are its only two of transition metals: Ti(NMe2)4 with NH3 is ten million times too slow, for no known reason, and Fe(CO)4 with H2, which changes spin, 20,000 times too fast. Its 20 activation energies are off by 7 kJ/mol (42%), which missed. In that order CCSD(T), which lacks that Ti case, is off by 6%, 16%, elevenfold, eightfold and 21%. Four more cases have no calculated rate. Nearly all the rates are of silanes and germanes, and none is of Mo, W, Ru, Rh or Ir, nor of an exchange between centres, a silylation, an addition to an oxo or a transfer of O.", "In 47 random cases with a rate, most of them small, a separate search from other random starts gave one over ten times higher in 1 (2%), by 300,000 times, and over ten times lower in 2.", "DFT refines only the potential's lowest saddle for a stage, unless that fails. "], "molecules": {"Ru(EtCp)(dmpd)": {"spin": "singlet", "reacting_bonds": ["C–H 1.10 Å, order 0.96"], "charges_e": ["Ru +0.34", "C -0.11"], "dipole_D": 1.03, "symmetry_number": 1}, "H": {"spin": "doublet", "dipole_D": 0.0, "symmetry_number": 1}, "Ru(CH3C(CH2)CHC(CH2)CH2)(EtCp)": {"spin": "doublet", "charges_e": ["Ru +0.41"], "dipole_D": 1.29, "symmetry_number": 1}, "H2": {"spin": "singlet", "reacting_bonds": ["H–H 0.76 Å, order 1.00"], "dipole_D": 0.0, "symmetry_number": 2}}, "reaction_enthalpy_at_298_K_kJ_mol": {"ωB97M-V": -34.7, "PW6B95-D3(BJ)": -32.1, "PBE0-D3(BJ)": -28.4, "r²SCAN-D4": -48.8, "range": "20.4 kJ/mol, 57% of their mean size", "signs": "agree"}, "of_which_zero_point_kJ_mol": -10.1, "reaction_entropy_at_298_K_J_mol_K": 25.7, "ωB97M-V_reaction_free_energy_at_1_bar_kJ_mol": {"100 °C": -44.0, "200 °C": -46.1, "300 °C": -48.2, "400 °C": -50.2}, "paths": [{"whole_spin": "doublet", "tries": 224, "path": "The lowest found. A lower one may exist.", "stages": [{"saddle_between": "the reactants' complex and the products' complex, by descents on the potential, whose saddle is like this one", "imaginary_mode_cm-1": "1490i", "enthalpy_over_the_free_reactants_at_298_K_kJ_mol": {"ωB97M-V": 28.4, "PW6B95-D3(BJ)": 15.8, "PBE0-D3(BJ)": 12.9, "r²SCAN-D4": -5.6, "range": "34.0 kJ/mol, 217% of their mean size", "signs": "differ"}, "of_which_zero_point_kJ_mol": -6.5, "entropy_at_298_K_J_mol_K": -93.5, "parting": ["C–H 1.33 Å, order 0.51"], "forming": ["H–H 0.97 Å, order 0.47"], "charge_on_the_first_reactants_atoms_e": 0.04, "spin_on_them": 0.55, "structure_Å": "Ru 0.00 0.00 0.00; C -0.19 -1.07 1.85; H -1.12 -1.62 2.04; H 0.70 -1.65 2.10; C -0.26 0.33 2.10; C -1.50 0.95 2.71; H -2.39 0.35 2.46; H -1.42 0.97 3.81; H -1.67 1.98 2.36; C 0.76 1.22 1.63; H 0.58 2.29 1.77; C 1.81 0.87 0.72; C 2.05 -0.50 0.36; H 2.20 -1.26 1.12; H 2.70 -0.63 -0.51; C 2.51 1.98 0.02; H 3.61 2.26 0.72; H 1.99 2.95 0.01; H 2.93 1.71 -0.96; C -1.18 3.56 -0.86; H -0.99 4.62 -1.10; H -0.70 3.33 0.10; H -2.27 3.45 -0.73; C -0.65 2.65 -1.96; H -1.15 2.89 -2.92; H 0.42 2.83 -2.12; C -0.84 1.18 -1.69; C 0.01 0.13 -2.16; H 0.91 0.27 -2.75; C -0.55 -1.14 -1.76; H -0.15 -2.12 -2.00; C -1.74 -0.85 -1.03; H -2.39 -1.60 -0.57; C -1.92 0.56 -0.98; H -2.74 1.08 -0.49; H 4.40 2.47 1.22"}], "lowest_complexes_found": [{"what": "the reactants' complex", "enthalpy_over_the_free_reactants_at_298_K_kJ_mol": {"ωB97M-V": -79.5, "PW6B95-D3(BJ)": -78.3, "PBE0-D3(BJ)": -75.9, "r²SCAN-D4": -92.7, "range": "16.8 kJ/mol, 21% of their mean size", "signs": "agree"}, "entropy_at_298_K_J_mol_K": -87.4, "parting": ["C–H 1.10 Å, order 0.95"], "forming": ["H–H 2.39 Å, order 0.00"], "other_bonds_between_the_two": ["Ru–H 1.59 Å, order 0.86"], "charge_on_the_first_reactants_atoms_e": 0.1, "spin_on_them": 0.96}]}], "rates": {"°C": [100, 200, 300, 400], "log10_rate_constant_cm3_per_molecule_and_s": {"ωB97M-V": [-14.6, -13.9, -13.3, -12.9], "PW6B95-D3(BJ)": [-12.9, -12.5, -12.2, -11.9], "PBE0-D3(BJ)": [-12.5, -12.2, -11.9, -11.7], "r²SCAN-D4": [-10.5, -10.5, -10.5, -10.5], "range": [4.1, 3.4, 2.8, 2.4]}, "ωB97M-V_log10_chance_per_collision": [-6.0, -5.3, -4.8, -4.4], "ωB97M-V_limited_at_300_°C_by": "a saddle", "ωB97M-V_tunnelling_factor_at_the_highest_saddle": [4.6, 2.5, 1.9, 1.6]}, "run_times": ["search over shapes, conformers and spins, with the learned potential OrbMol-v2, 2 runs (34 to 35 atoms): 270 to 311 s each on 16 vCPUs (AMD EPYC).", "ωB97X-D3(BJ) relaxations and vibrations, and single points in four functionals, in PySCF, 2 runs (34 to 35 atoms): 7,739 to 7,988 s each on 16 vCPUs (AMD EPYC).", "ωB97X-D3(BJ) relaxations and vibrations, and single points in four functionals, in PySCF, 2 runs (1 to 2 atoms): 3 to 8 s each on 4 vCPUs (AMD EPYC).", "search over shapes, conformers and spins, with the learned potential OrbMol-v2 (2 atoms): 12 s on 4 vCPUs (Intel Xeon).", "search for a reaction's path, with the learned potential OrbMol-v2, 2 runs (36 atoms): 792 to 1,157 s each on 16 vCPUs (Intel Xeon).", "ωB97X-D3(BJ) saddle search and vibrations, and single points in four functionals, in PySCF (36 atoms): 6,476 s on 16 vCPUs (Intel Xeon).", "ωB97X-D3(BJ) relaxation of a complex, its vibrations, and single points in four functionals, in PySCF (36 atoms): 12,015 s on 16 vCPUs (AMD EPYC)."]}